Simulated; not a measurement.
{"series": "Paramagnetic pairs with C on a site of Si in silicon, at the charge +1", "what_changes": "its partner (a small v is a vacancy)", "about": "These values are gathered from the members' own records, and the series may have further members that aren't given here. A pair of members is compared in the methods that have both. The methods disagree on it if two put it in opposite orders, each by more than any stated margin, and it's otherwise too close to tell if one is within that margin. Signs are counted likewise. A percentage is null where the mean size is within the margin. Agreement between methods doesn't show that they're right.", "quantities": [{"quantity": "the principal hyperfine coupling of ²⁹Si, for the shell and along the axis where it's largest in HSE06, in MHz", "methods_and_checks": ["These are calculated by DFT in VASP, in HSE06, a dielectric-dependent PBE0, r²SCAN and PBEsol, all at HSE06's static structure, with no spin–orbit coupling. Even in the hybrids, a small isotropic part can be off by tens of per cent or more for that reason, as each record's tests on radicals show. Each cell has one k-point. For the same spin density a coupling goes as 1/S. Against measured couplings, HSE06's median error in size was 7% for nuclei other than transition-metal guests' own, which passed our check, and 39% for those, which missed it: d³ and d⁵ ions were too small, and the d⁷ and d⁸ ions of Co, Ni and Cu too large."], "members": [{"member": "S_Si, S = 1/2", "note": "its one k-point may be rough. In PBEsol this coupling differs between the one k-point and a mesh by 39% of the larger.", "HSE06": -46.6, "DD-PBE0": -39.2, "r²SCAN": -47.1, "PBEsol": -21.6}, {"member": "Te_Si, S = 1/2", "note": "its one k-point may be rough. In PBEsol this coupling differs between the one k-point and a mesh by 21% of the larger.", "HSE06": -36.3, "DD-PBE0": -33.1, "r²SCAN": -37.7, "PBEsol": -20.9}, {"member": "v_Si, S = 1/2", "note": "its one k-point may be rough. In PBEsol this coupling differs between the one k-point and a mesh by 19% of the larger.", "HSE06": -46.7, "DD-PBE0": -40.4, "r²SCAN": -48.2, "PBEsol": -33.3}], "agreement": {"margin": 1.0, "all methods": {"on_each_member's_sign": {"agree": 3, "disagree": 0}, "on_each_pair's_order": {"agree": 1, "disagree": 0, "too_close_to_tell": 2}}, "DD-PBE0 against HSE06": {"on_each_member's_sign": {"agree": 3, "disagree": 0}, "on_each_pair's_order": {"agree": 2, "disagree": 0, "too_close_to_tell": 1}, "mean_difference": 5.63, "mean_absolute_difference_as_percent_of_the_mean_size": 13.0, "mean_absolute_difference_in_changes_between_members_as_percent_of_their_mean_size": 40.4}, "r²SCAN against HSE06": {"on_each_member's_sign": {"agree": 3, "disagree": 0}, "on_each_pair's_order": {"agree": 2, "disagree": 0, "too_close_to_tell": 1}, "mean_difference": -1.13, "mean_absolute_difference_as_percent_of_the_mean_size": 2.6, "mean_absolute_difference_in_changes_between_members_as_percent_of_their_mean_size": 9.6}, "PBEsol against HSE06": {"on_each_member's_sign": {"agree": 3, "disagree": 0}, "on_each_pair's_order": {"agree": 1, "disagree": 0, "too_close_to_tell": 2}, "mean_difference": 17.9, "mean_absolute_difference_as_percent_of_the_mean_size": 41.5, "mean_absolute_difference_in_changes_between_members_as_percent_of_their_mean_size": 111.5}}}]}